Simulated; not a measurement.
{"property": "how strain changes a point defect's energies", "host": "hexagonal La2O3", "formula": "La2O3", "defect": "Al on a site of La paired with a vacancy of O", "symbol": "Al_La–v_O", "method": "Plane-wave PAW DFT, in a supercell of 120 sites with one k-point away from Γ, Gaussian smearing of 0.01 eV and no symmetry, at 0 K and without vibrations, dispersion or spin–orbit coupling. Each charge starts from its own lowest site, structure and spin, which a search of many sites, rebonded shapes and random moves had found in r²SCAN and HSE06, without strain and with an older build. HSE06 relaxed the atoms to 0.005 eV/Å without strain, and to 0.01 at each strain of the series. DD-r²SCAN and r²SCAN each moved the atoms again, without strain. Each method has its own lattice and elastic constants, and its cutoff's middle is 510 eV in HSE06, 570 eV in DD-r²SCAN and 570 eV in r²SCAN. DD-r²SCAN is a dielectric-dependent global hybrid on r²SCAN, whose 22.5% of exact exchange is the inverse of r²SCAN's optical permittivity. Each relaxed cell was searched for lower electronic states, with an open shell's net spin held. A strained one starts from the unstrained structure and magnetic order, so another form may come lower under strain. Dipoles come from the stress less the perfect supercell's, averaged over the defect's own symmetry. Charged formation energies have Kumagai and Oba's correction, with r²SCAN's static permittivity and its slope in the strain. Their dipoles take the band edge's own slope, in place of the program's estimated offset.", "known_error": "Against measurements, and as a share of their mean size, HSE06 missed the volumes of 12 dopants in Si, Ge, GaAs and diamond by 20% on average, the pressure shifts of 16 levels in Si, Ge, GaAs and InP by 19%, and the traceless dipoles of 6 defects in Si and diamond by 26%, with every clear sign right. Most of those levels' shifts are largely the band's own. No other host was checked, and so no oxide or nitride.", "definitions": "Strain and stress are positive in tension. The conventional cell's a lies along x and its b in the plane of x and y, and tensors are listed as xx, yy, zz, yz, xz and xy. The elastic dipole is minus the formation energy's slope in the strain, with the atoms' chemical potentials fixed. The relaxation volume is that energy's slope in the pressure, where 1 Å³ is 6.24 meV/GPa. It's the crystal's change of volume at a fixed number of sites. An atom's listed neighbours are only its nearest, and may leave out bonds that are over about a tenth longer. So these volumes and the series leave out the new site that a vacancy's atom may take elsewhere, which its formation volume and enthalpy would include. A charged defect's values depend on where its electrons go, and have the Fermi level tied to the valence band's top unless they name the conduction band. Where a strain splits either edge, dipoles and slopes take its mean, while the series takes the highest valence state and the lowest conduction one. In this host two valleys of the valence band's top are nearly level, so its slope is a blend of theirs. Under biaxial strain the crystal is a film on the named plane with a free face, and under uniaxial stress a bar along the named direction with free sides, both by linear elasticity. Slopes are for the printed orientation under each equivalent plane or direction. The series takes at each sign the one that lowers the energy most, as if the defect could turn. Each charge is oriented and turned by itself, so the difference of two charges' printed slopes needn't be a level's. The values hold only for the printed form and its copies under the host's symmetry. Any form on an unlike site or along an unlike bond wasn't strained, though it can lie close in energy and have slopes of the other sign.", "notes": ["By the search it can also take the charge -2 and -1, at which it wasn't strained.", "All the methods share a supercell and k-point that needn't have the host's symmetry. Where an unpaired electron has nearly equal orbitals to choose from, that can pick one or turn the dipole.", "At a biaxial strain of +2% in HSE06, the charge +2 may have changed its form, as an atom moved 0.49 Å."], "host_crystal": {"space_group": "P-3m1", "a_b_c_Å": {"HSE06": [3.919, 3.919, 6.139], "DD-r²SCAN": [3.923, 3.923, 6.111], "r²SCAN": [3.935, 3.935, 6.127]}, "volume_per_atom_Å3": {"HSE06": 16.33, "DD-r²SCAN": 16.29, "r²SCAN": 16.43}, "bulk_modulus_GPa": {"HSE06": 117, "DD-r²SCAN": 121, "r²SCAN": 116}, "elastic_constants_in_HSE06_GPa": {"C11": 215, "C12": 127, "C13": 83, "C14": 35, "C24": -35, "C33": 138, "C44": 63, "C56": 35, "C66": 44}, "band_gap_eV": {"HSE06": 5.28, "DD-r²SCAN": 6.05, "r²SCAN": 4.23}, "gap_under_pressure_meV_per_GPa": {"HSE06": 5.2, "DD-r²SCAN": 3.0, "r²SCAN": 1.8}, "dipole_to_add_per_unit_charge_for_the_conduction_band_in_HSE06_eV": [3.6, 3.6, -1.3, 0.0, 0.0, 0.0]}, "states": [{"charge": 2, "net_spin_μB": 0, "structure_in_HSE06": {"point_group_within_0.1_Å": "1", "in_words": "One Al has 4 O at 1.79 to 1.81 Å, and lies 0.60 Å from a site of La, which in the perfect crystal has 7 neighbours at a mean 2.53 Å. A site of O, which in the perfect crystal has 6 neighbours at a mean 2.73 Å, is empty, with 5 La at 2.74 to 2.84 Å and 1 Al at 3.02 Å from its middle. The host's other largest moves are O by 1.20 Å, O by 0.88 Å, O by 0.65 Å and O by 0.57 Å.", "nearest_atoms_Å": ["Al -0.93 0.55 -1.05", "O 0.57 1.45 -0.64", "O -0.85 -1.14 -0.45", "O -0.88 0.46 -2.86", "O -2.52 1.43 -0.98", "O 2.62 0.43 2.07", "La 0.91 -2.83 -0.47", "La 2.88 0.69 -0.41", "La 0.79 1.86 2.40", "La -1.22 -1.70 2.48", "La 3.04 -1.80 2.50"]}, "Bader_charges_and_volumes_in_HSE06": "Al +2.55 e and 3.9 Å³; the perfect host's La +2.13 e and 18.6 Å³; the perfect host's O -1.42 e and 14.8 Å³", "elastic_dipole_eV": {"HSE06": [-9.9, -7.7, 4.1, 1.4, -4.7, 0.3], "DD-r²SCAN": [-11.6, -9.5, 2.7, 1.7, -4.7, 0.5], "r²SCAN": [-11.7, -9.7, 3.9, 1.5, -4.5, 0.3]}, "relaxation_volume_Å3": {"HSE06": -1.2, "DD-r²SCAN": -2.8, "r²SCAN": -2.0}, "relaxation_volume_with_the_Fermi_level_at_the_conduction_band_Å3": {"HSE06": 0.5, "DD-r²SCAN": -1.9, "r²SCAN": -1.4}, "slopes_of_the_formation_energy": {"meV_per_%_of_biaxial_strain": {"(0 0 1)": {"HSE06": 225, "DD-r²SCAN": 245, "r²SCAN": 264}}, "meV_per_%_of_strain_under_uniaxial_stress": {"[1 0 0]": {"HSE06": 70, "DD-r²SCAN": 77, "r²SCAN": 79}, "[1 1 0]": {"HSE06": -19, "DD-r²SCAN": -7, "r²SCAN": 1}, "[0 1 0]": {"HSE06": 64, "DD-r²SCAN": 71, "r²SCAN": 72}}}}, {"charge": 1, "net_spin_μB": 1, "structure_in_HSE06": {"point_group_within_0.04_Å": "m", "in_words": "One Al has 4 O at 1.80 to 1.81 Å, and lies 0.83 Å from a site of La, which in the perfect crystal has 7 neighbours at a mean 2.53 Å. A site of O, which in the perfect crystal has 6 neighbours at a mean 2.73 Å, is empty, with 5 La at 2.76 to 2.81 Å and 1 Al at 3.23 Å from its middle. The host's other largest moves are O by 0.53 Å, O by 0.47 Å, O by 0.47 Å and O by 0.38 Å. The largest moments, in μB, are 0.20 on La, 0.17 on La, 0.17 on La and 0.13 on La.", "nearest_atoms_Å": ["Al 0.00 -1.11 -1.17", "O -1.53 -0.20 -0.92", "O 1.53 -0.20 -0.92", "O 0.00 -2.89 -0.94", "O 0.00 -1.12 -2.98", "La -1.98 2.21 -0.40", "La 1.98 2.21 -0.40", "La -2.04 -0.12 2.68", "La 2.04 -0.12 2.68", "La 0.00 3.47 2.70", "O 2.29 -2.41 1.30"]}, "Bader_charges_and_volumes_in_HSE06": "Al +2.54 e and 4.0 Å³", "elastic_dipole_eV": {"HSE06": [-6.3, -10.1, 2.9, -2.1, 0.0, 0.0], "DD-r²SCAN": [-7.8, -11.4, 2.1, -2.2, 0.0, 0.0], "r²SCAN": [-8.0, -11.4, 2.2, -2.1, 0.0, 0.0]}, "relaxation_volume_Å3": {"HSE06": -1.9, "DD-r²SCAN": -2.9, "r²SCAN": -3.0}, "relaxation_volume_with_the_Fermi_level_at_the_conduction_band_Å3": {"HSE06": -1.1, "DD-r²SCAN": -2.4, "r²SCAN": -2.7}, "slopes_of_the_formation_energy": {"meV_per_%_of_biaxial_strain": {"(0 0 1)": {"HSE06": 199, "DD-r²SCAN": 219, "r²SCAN": 222}}, "meV_per_%_of_strain_under_uniaxial_stress": {"[1 0 0]": {"HSE06": -17, "DD-r²SCAN": -5, "r²SCAN": -1}, "[1 1 0], [0 1 0]": {"HSE06": 59, "DD-r²SCAN": 66, "r²SCAN": 64}}}}, {"charge": 0, "net_spin_μB": 0, "structure_in_HSE06": {"point_group_within_0.1_Å": "m", "in_words": "One Al has 3 O at 1.84 to 1.86 Å, and lies 0.81 Å from a site of La, which in the perfect crystal has 7 neighbours at a mean 2.53 Å. A site of O, which in the perfect crystal has 4 neighbours at a mean 2.38 Å, is empty, with 1 Al at 2.23 Å, 2 La at 2.39 to 2.40 Å and 1 La at 2.62 Å from its middle. The host's other largest moves are O by 0.45 Å, O by 0.44 Å, O by 0.43 Å and O by 0.40 Å.", "nearest_atoms_Å": ["Al -0.97 -0.55 -0.07", "O -1.04 -2.39 0.05", "O -2.60 0.30 0.05", "O -0.97 -0.55 -1.93", "La 2.90 -0.65 0.78", "La 0.89 2.85 0.77", "La 1.00 0.57 -2.55", "O 1.30 -1.92 2.33", "O -1.02 2.10 2.31"]}, "Bader_charges_and_volumes_in_HSE06": "Al +1.32 e and 18.4 Å³", "elastic_dipole_eV": {"HSE06": [-6.7, -7.2, 3.4, 0.0, -0.1, 0.4], "DD-r²SCAN": [-8.2, -8.7, 2.6, 0.1, 0.1, 0.4], "r²SCAN": [-7.8, -8.2, 2.4, 0.1, 0.1, 0.3]}, "relaxation_volume_Å3": {"HSE06": -0.8, "DD-r²SCAN": -1.9, "r²SCAN": -1.9}, "slopes_of_the_formation_energy": {"meV_per_%_of_biaxial_strain": {"(0 0 1)": {"HSE06": 180, "DD-r²SCAN": 202, "r²SCAN": 191}}, "meV_per_%_of_strain_under_uniaxial_stress": {"[1 0 0], [1 1 0]": {"HSE06": 26, "DD-r²SCAN": 36, "r²SCAN": 34}, "[0 1 0]": {"HSE06": 40, "DD-r²SCAN": 45, "r²SCAN": 42}}}}], "levels": [{"transition": "(+2/+1)", "above_the_valence_band_eV": {"HSE06": 3.78, "DD-r²SCAN": 4.16, "r²SCAN": 3.02}, "growth_of_its_distance_from_the_valence_band_meV_per_GPa": {"HSE06": -4, "DD-r²SCAN": 0, "r²SCAN": -6}, "growth_of_its_distance_from_the_conduction_band_meV_per_GPa": {"HSE06": 10, "DD-r²SCAN": 3, "r²SCAN": 8}}, {"transition": "(+1/0)", "notes": ["These charges' lowest forms are different centres, on unlike sites, along unlike axes or with their parts exchanged. So this level and its shifts hold only if the defect can move from one to the other."], "above_the_valence_band_eV": {"HSE06": 4.39, "DD-r²SCAN": 4.99, "r²SCAN": 3.72}, "growth_of_its_distance_from_the_valence_band_meV_per_GPa": {"HSE06": 7, "DD-r²SCAN": 6, "r²SCAN": 7}, "growth_of_its_distance_from_the_conduction_band_meV_per_GPa": {"HSE06": -2, "DD-r²SCAN": -3, "r²SCAN": -5}}], "agreement_of_the_methods": "Each of the defect's volumes and slopes has 3 methods. Of the 19 that aren't close to zero, they differ on the sign of 2 (the volume of the charge +2 at the conduction band and the uniaxial slope for the charge +2 on [1 1 0]), and their range is a median 35% of the largest size. They agree on the order of the charges' volumes.", "series_in_HSE06": {"hydrostatic_pressure": {"volume_change_%": [-1.5, 0.0, 1.5], "pressure_GPa": [1.81, 0.0, -1.7], "band_gap_eV": [5.284, 5.28, 5.272], "charge_+2": {"change_in_formation_energy_meV": [-26, 0, 0], "the_same_at_the_conduction_band_meV": [-17, 0, -15], "mean_distance_from_Al_to_its_4_nearest_O_Å": [1.802, 1.804, 1.806], "mean_distance_from_an_empty_site_of_O_to_its_neighbours_Å": [2.803, 2.823, 2.846]}, "charge_+1": {"change_in_formation_energy_meV": [-31, 0, 8], "the_same_at_the_conduction_band_meV": [-26, 0, 0], "mean_distance_from_Al_to_its_4_nearest_O_Å": [1.798, 1.8, 1.802], "mean_distance_from_an_empty_site_of_O_to_its_neighbours_Å": [2.836, 2.862, 2.888]}, "charge_0": {"change_in_formation_energy_meV": [-21, 0, -5], "mean_distance_from_Al_to_its_3_nearest_O_Å": [1.847, 1.849, 1.851], "mean_distance_from_an_empty_site_of_O_to_its_neighbours_Å": [2.392, 2.41, 2.429]}, "(+2/+1)_above_the_valence_band_eV": [3.772, 3.777, 3.785], "(+1/0)_between_different_centres_above_the_valence_band_eV": [4.404, 4.394, 4.381]}, "biaxial_strain_on_(0 0 1)": {"strain_%": [-2.0, -1.0, 0.0, 1.0, 2.0], "stress_GPa": [-5.24, -2.52, 0.0, 2.3, 4.39], "volume_change_per_unit_strain": 0.79, "band_gap_eV": [5.377, 5.353, 5.28, 5.163, 5.05], "rise_of_the_valence_top_beyond_its_mean_slope_meV": [62, 15, 0, 29, 56], "charge_+2": {"change_in_formation_energy_meV": [-446, -227, 0, 255, 424], "the_same_at_the_conduction_band_meV": [-251, -80, 0, 22, -36], "mean_distance_from_Al_to_its_4_nearest_O_Å": [1.791, 1.798, 1.804, 1.81, 1.81], "mean_distance_from_an_empty_site_of_O_to_its_neighbours_Å": [2.814, 2.819, 2.823, 2.826, 2.846]}, "charge_+1": {"change_in_formation_energy_meV": [-417, -205, 0, 206, 363], "the_same_at_the_conduction_band_meV": [-320, -132, 0, 89, 133], "mean_distance_from_Al_to_its_4_nearest_O_Å": [1.786, 1.794, 1.8, 1.806, 1.812], "mean_distance_from_an_empty_site_of_O_to_its_neighbours_Å": [2.844, 2.854, 2.862, 2.872, 2.882]}, "charge_0": {"change_in_formation_energy_meV": [-460, -205, 0, 154, 255], "mean_distance_from_Al_to_its_3_nearest_O_Å": [1.84, 1.845, 1.849, 1.854, 1.858], "mean_distance_from_an_empty_site_of_O_to_its_neighbours_Å": [2.366, 2.387, 2.41, 2.433, 2.455]}, "(+2/+1)_above_the_valence_band_eV": [3.806, 3.8, 3.777, 3.728, 3.717], "(+1/0)_between_different_centres_above_the_valence_band_eV": [4.351, 4.394, 4.394, 4.342, 4.286]}, "uniaxial_stress_along_[1 0 0]_unless_another_is_named": {"strain_%": [-1.0, 0.0, 1.0], "stress_GPa": [-0.83, 0.0, 0.81], "volume_change_per_unit_strain": 0.13, "band_gap_eV": [5.257, 5.28, 5.249], "rise_of_the_valence_top_beyond_its_mean_slope_meV": [35, 0, 14], "charge_+2": {"direction": ["[1 0 0]", null, "[1 1 0]"], "change_in_formation_energy_meV": [-4, 0, 6], "the_same_at_the_conduction_band_meV": [-49, 0, -55], "mean_distance_from_Al_to_its_4_nearest_O_Å": [1.803, 1.804, 1.805], "mean_distance_from_an_empty_site_of_O_to_its_neighbours_Å": [2.82, 2.823, 2.826]}, "charge_+1": {"direction": ["[1 1 0]", null, "[1 0 0]"], "change_in_formation_energy_meV": [-26, 0, -6], "the_same_at_the_conduction_band_meV": [-49, 0, -37], "mean_distance_from_Al_to_its_4_nearest_O_Å": [1.799, 1.8, 1.801], "mean_distance_from_an_empty_site_of_O_to_its_neighbours_Å": [2.861, 2.862, 2.864]}, "charge_0": {"direction": ["[0 1 0]", null, "[1 0 0]"], "change_in_formation_energy_meV": [-45, 0, 18], "mean_distance_from_Al_to_its_3_nearest_O_Å": [1.847, 1.849, 1.849], "mean_distance_from_an_empty_site_of_O_to_its_neighbours_Å": [2.408, 2.41, 2.415]}, "(+2/+1)_above_the_valence_band_eV": [3.755, 3.777, 3.765], "(+1/0)_between_different_centres_above_the_valence_band_eV": [4.375, 4.394, 4.418]}}, "run_times": ["HSE06 relaxation and search for lower states of the perfect supercell, in the DFT code (120 atoms): 48 s on one H200.", "HSE06 relaxation and search for lower states, in the DFT code, 3 runs (119 atoms): 33 to 42 s each on one H100.", "HSE06 relaxations and searches for lower states under strain of the perfect supercell, in the DFT code, 5 runs (120 atoms): 47 to 87 s each on one H200.", "HSE06 relaxations and searches for lower states under strain, in the DFT code, 3 runs (119 atoms): 198 to 285 s each on one H100.", "DD-r²SCAN relaxation and search for lower states of the perfect supercell, in the DFT code (120 atoms): 39 s on one H200.", "DD-r²SCAN relaxation and search for lower states, in the DFT code, 3 runs (119 atoms): 42 to 47 s each on one H100.", "r²SCAN relaxation and search for lower states of the perfect supercell, in the DFT code (120 atoms): 177 s on 8 vCPUs (AMD EPYC).", "r²SCAN relaxation and search for lower states, in the DFT code, 3 runs (119 atoms): 210 to 1,162 s each on 8 vCPUs (AMD EPYC, Intel Xeon)."]}